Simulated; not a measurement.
{"series": "O replaced by 2 Br (3 for each (1×1) cell), on bare (111) faces of the class: oxide", "what_changes": "the material, and with it the slab's cell and thickness", "about": "These values are gathered from the members' own records, and the series may have further members that aren't given here. A pair of members is compared in the methods that have both. The methods disagree on it if two put it in opposite orders, each by more than any stated margin, and it's otherwise too close to tell if one is within that margin. Signs are counted likewise. A percentage is null where the mean size is within the margin. Agreement between methods doesn't show that they're right.", "quantities": [{"quantity": "the mean energy of O(surface) + 2 HBr(g) → 2 Br(surface) + H₂O(g), in eV", "methods_and_checks": ["r²SCAN+rVV10, on the lowest structures that a search on learned potentials and DFT's relaxations found. A mean or a change counts from the starting surface. RPBE, rev-vdW-DF2 and HSE06 are single points on the r²SCAN+rVV10 structures and lattice, and of those only rev-vdW-DF2 has dispersion. The cell keeps the untreated lattice, so a modified layer can be strained. Energies have no zero-point, thermal or spin–orbit terms, and none is a barrier. These values haven't been checked against measurements."], "members": [{"member": "bare bixbyite In₂O₃(111), at 1.7 per nm²", "note": "The added atoms lie on the surface, and break none of its back bonds.", "r²SCAN+rVV10": -3.4, "RPBE": -2.29, "rev-vdW-DF2": -2.99, "HSE06": -3.04}, {"member": "bare bixbyite Y₂O₃(111), at 1.5 per nm²", "note": "The added atoms lie on the surface, and break none of its back bonds.", "r²SCAN+rVV10": -3.87, "RPBE": -2.84, "rev-vdW-DF2": -3.45, "HSE06": -3.53}], "agreement": {"margin": 0.03, "all methods": {"on_each_member's_sign": {"agree": 2, "disagree": 0}, "on_each_pair's_order": {"agree": 1, "disagree": 0}}, "RPBE against r²SCAN+rVV10": {"on_each_member's_sign": {"agree": 2, "disagree": 0}, "on_each_pair's_order": {"agree": 1, "disagree": 0}, "mean_difference": 1.07, "mean_absolute_difference_as_percent_of_the_mean_size": 29.4, "mean_absolute_difference_in_changes_between_members_as_percent_of_their_mean_size": 17.0}, "rev-vdW-DF2 against r²SCAN+rVV10": {"on_each_member's_sign": {"agree": 2, "disagree": 0}, "on_each_pair's_order": {"agree": 1, "disagree": 0}, "mean_difference": 0.415, "mean_absolute_difference_as_percent_of_the_mean_size": 11.4, "mean_absolute_difference_in_changes_between_members_as_percent_of_their_mean_size": 2.1}, "HSE06 against r²SCAN+rVV10": {"on_each_member's_sign": {"agree": 2, "disagree": 0}, "on_each_pair's_order": {"agree": 1, "disagree": 0}, "mean_difference": 0.35, "mean_absolute_difference_as_percent_of_the_mean_size": 9.6, "mean_absolute_difference_in_changes_between_members_as_percent_of_their_mean_size": 4.3}}}, {"quantity": "the rise of the vacuum level over the slab's inside, in eV", "methods_and_checks": ["r²SCAN+rVV10, on the lowest structures that a search on learned potentials and DFT's relaxations found. A mean or a change counts from the starting surface. RPBE, rev-vdW-DF2 and HSE06 are single points on the r²SCAN+rVV10 structures and lattice, and of those only rev-vdW-DF2 has dispersion. The cell keeps the untreated lattice, so a modified layer can be strained. Energies have no zero-point, thermal or spin–orbit terms, and none is a barrier. These values haven't been checked against measurements."], "members": [{"member": "bare bixbyite In₂O₃(111), at 1.7 per nm²", "r²SCAN+rVV10": 0.5, "RPBE": 0.51, "rev-vdW-DF2": 0.41, "HSE06": 0.56}, {"member": "bare bixbyite Y₂O₃(111), at 1.5 per nm²", "r²SCAN+rVV10": 1.04, "RPBE": 1.03, "rev-vdW-DF2": 0.94, "HSE06": 1.06}], "agreement": {"margin": 0.03, "all methods": {"on_each_member's_sign": {"agree": 2, "disagree": 0}, "on_each_pair's_order": {"agree": 1, "disagree": 0}}, "RPBE against r²SCAN+rVV10": {"on_each_member's_sign": {"agree": 2, "disagree": 0}, "on_each_pair's_order": {"agree": 1, "disagree": 0}, "mean_difference": 0.0, "mean_absolute_difference_as_percent_of_the_mean_size": 1.3, "mean_absolute_difference_in_changes_between_members_as_percent_of_their_mean_size": 3.7}, "rev-vdW-DF2 against r²SCAN+rVV10": {"on_each_member's_sign": {"agree": 2, "disagree": 0}, "on_each_pair's_order": {"agree": 1, "disagree": 0}, "mean_difference": -0.095, "mean_absolute_difference_as_percent_of_the_mean_size": 12.3, "mean_absolute_difference_in_changes_between_members_as_percent_of_their_mean_size": 1.9}, "HSE06 against r²SCAN+rVV10": {"on_each_member's_sign": {"agree": 2, "disagree": 0}, "on_each_pair's_order": {"agree": 1, "disagree": 0}, "mean_difference": 0.04, "mean_absolute_difference_as_percent_of_the_mean_size": 5.2, "mean_absolute_difference_in_changes_between_members_as_percent_of_their_mean_size": 7.4}}}]}